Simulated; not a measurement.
{"series": "Pairs of Ga on a site of Mg with a defect on a site of Mg in rock-salt MgO, at the charge -2", "what_changes": "the partner", "about": "These values are gathered from the members' own records, and the series may have further members that aren't given here. A pair of members is compared in the methods that have both. The methods disagree on it if two put it in opposite orders, each by more than any stated margin, and it's otherwise too close to tell if one is within that margin. Signs are counted likewise. A percentage is null where the mean size is within the margin. Agreement between methods doesn't show that they're right.", "quantities": [{"quantity": "the relaxation volume with the Fermi level tied to the valence band's edge, in Å³", "methods_and_checks": ["Plane-wave PAW DFT, from supercells' stresses, with each method on its own lattice. Against measurements, and as a share of their mean size, HSE06 missed the volumes of 12 dopants in Si, Ge, GaAs and diamond by 20% on average, the pressure shifts of 16 levels in Si, Ge, GaAs and InP by 19%, and the traceless dipoles of 6 defects in Si and diamond by 26%, with every clear sign right. Most of those levels' shifts are largely the band's own. No other host was checked, and so no oxide or nitride."], "members": [{"member": "Ga on a site of Mg", "note": "In the search this pair lay above its separated parts at every Fermi level, so it isn't bound, and would last only while they can't move.", "HSE06": 29.8, "DD-r²SCAN": 29.4, "r²SCAN": 28.9}, {"member": "Li on a site of Mg", "note": "In the search this pair lay above its separated parts at every Fermi level, so it isn't bound, and would last only while they can't move.", "HSE06": 16.5, "DD-r²SCAN": 16.1, "r²SCAN": 15.9, "HSEsol": 15.8}, {"member": "Na on a site of Mg", "note": "In the search this pair lay above its separated parts at every Fermi level, so it isn't bound, and would last only while they can't move.", "HSE06": 21.7, "DD-r²SCAN": 21.2, "r²SCAN": 21.0}], "agreement": {"margin": 0.7, "all methods": {"on_each_member's_sign": {"agree": 3, "disagree": 0}, "on_each_pair's_order": {"agree": 3, "disagree": 0}}, "DD-r²SCAN against HSE06": {"on_each_member's_sign": {"agree": 3, "disagree": 0}, "on_each_pair's_order": {"agree": 3, "disagree": 0}, "mean_difference": -0.433, "mean_absolute_difference_as_percent_of_the_mean_size": 1.9, "mean_absolute_difference_in_changes_between_members_as_percent_of_their_mean_size": 0.8}, "r²SCAN against HSE06": {"on_each_member's_sign": {"agree": 3, "disagree": 0}, "on_each_pair's_order": {"agree": 3, "disagree": 0}, "mean_difference": -0.733, "mean_absolute_difference_as_percent_of_the_mean_size": 3.2, "mean_absolute_difference_in_changes_between_members_as_percent_of_their_mean_size": 2.3}}}]}